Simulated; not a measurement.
{"material": "Pm-3m VIr₃(110) on Fm-3m PbSe(110)", "family": "metals on semiconductors and insulators", "design": {"substrate": "PbSe", "film": "VIr3", "fit": 1}, "method": "One abrupt interface between two stoichiometric slabs in vacuum, at 0 K, with the film strained to the substrate. Indices are on the axes of each space group's standard setting. Each crystal was relaxed beforehand in r²SCAN+rVV10 in VASP. The learned potential PET-MAD ranked its faces and endings, and with D3 chose the arrangement, and but for magnetic metals and some other magnets set the film's thinning and inner displacements and each slab's far face, which DFT holds as they are. r²SCAN+rVV10 in our DFT code (PAW, 480 eV, dipole correction) relaxed up to 6 Å on each side of the interface, and the same atoms of each slab alone, for up to three pairs of endings. The values are those of the pair with the highest work of separation less the cost of its two cuts, which is the potential's. Band edges are those of the unstrained bulk crystals in HSE06, plus any spin–orbit shift, lined up by the atoms' potentials in each slab's middle, and followed to the interface along any field there. The spin–orbit shifts of PbSe are HSE06's own, on that build. They're how far the whole zone's edges move, against the mean potential, when the coupling is turned on.", "check_against_measurements": {"summary": "The barriers were compared with published measurements on 249 pairs, whatever face was measured and with a pair's two barriers related by its measured gap, and were 0.45 eV off for electrons and 0.53 for holes (root mean square), with the largest misses on wide gaps. Their differences between two substrates under one metal beat predicting none, though for electrons only narrowly without the gaps of over 5 eV, but those between two metals on one substrate didn't: they were 0.44 eV off against 0.38, though 70% of those measured at 0.2 eV or more had the right sign. The works were compared with those of 62 pairs, mostly from liquid drops on ceramics or glass and then raised by 28% (the median by which the solid metals' calculated surface energies exceed their liquids' measured surface tensions), and were 0.76 J/m² too high on average, most of all on nitrides, SiC and diamond, and their differences were worse than predicting none (1.04 against 0.54 J/m²). The dipole is unchecked. Where two metals' barriers were calculated to differ by 0.65 eV or more, the measured difference was typically a third of that, so a ranking of metals is the calculation's, and may not hold in real contacts. The 25 electron barriers that were calculated at 0.6 eV or less, with 1.5 eV or more for holes, were 0.5 eV too low on average. About a fifth of the library was added after this comparison: most of its magnets, ordered alloys and semimetals, every crystal of over 24 atoms, and those with Pr, Nd or a noble gas. Eleven electron barriers with those metals, seven of them Cr's, were then 0.77 eV off, or 0.43 without Cr on BN, which was 2.2 eV too low. Three more were stopped unfinished.", "properties": {"electron barrier": {"bar": "missed, with an error in a change of substrate of 0.63 eV, against a bar of 0.40 and 1.31 for predicting no change", "least_change_taken_as_resolved": "0.65 eV"}, "hole barrier": {"bar": "missed, with an error in a change of substrate of 0.80 eV, against a bar of 0.40 and 1.71 for predicting no change", "least_change_taken_as_resolved": "0.8 eV"}}, "failed": {"a barrier's change between two metals on one substrate": "an error of 0.44 eV, against a bar of 0.40 and 0.38 for predicting no change", "work of separation": "an error in a change of 1.04 J/m², against a bar of 0.45 and 0.54 for predicting no change"}}, "known_limit": "Against measurements of liquid metals on crystals with a gap, this method's works of separation did worse than predicting no change. They are those of ideal, clean faces, and can be many times the measured ones, above all on diamond, SiC and nitrides. Our DFT code often warns that a k-mesh, which is shifted off Γ, lacks the crystal's symmetry. For 107 bulk crystals with that warning, the HSE06 gaps were within 0.1 eV of VASP's. Its effect on the slabs is untested.", "warnings": ["Nothing tests how far the two crystals would react in time, or whether this interface could be grown. Other faces, endings or oxygen contents can give very different values."], "caution": "Some of these results are doubtful; see the notes after them.", "substrate": {"formula": "PbSe", "space_group": "Fm-3m", "lattice_lengths_A": [6.145, 6.145, 6.145], "face": "(110)", "cells_in_the_ending": 1, "outer_planes_before_relaxing": "PbSe, PbSe at 2.2 Å", "on_the_relaxed_bare_face": "each element's outermost atom lies at a depth of 0.0 Å for Se and 0.0 Å for Pb", "hse06_gap_eV": 0.15, "r2scan_rvv10_gap_without_spin_orbit_coupling_eV": 0.57, "spin_orbit_coupling_included": true, "bare_ionisation_energy_eV": 4.62, "bare_electron_affinity_eV": 4.47}, "film": {"formula": "VIr3", "space_group": "Pm-3m", "lattice_lengths_A": [3.8, 3.8, 3.8], "face": "(110)", "cells_in_the_ending": 1, "outer_planes_before_relaxing": "Ir₂, VIr at 1.3 Å, Ir₂ at 2.7 Å", "on_the_relaxed_bare_face": "each element's outermost atom lies at a depth of 0.0 Å for Ir and 1.2 Å for V", "note": "The lattice lengths are the unstrained crystal's, and the bare levels the strained film's.", "bare_work_function_eV": 4.74}, "fit": "4 cells of VIr₃(110) on 3 of PbSe(110), with [001] along [1-1-2], in 80.1 Å² and 146 atoms; the film is strained by −1.0% and −1.0% in the plane and +0.6% along its normal", "values": {"electron_barrier_eV": null, "hole_barrier_eV": null, "work_of_separation_J_per_m2": 2.33, "shortest_distance_across_A": 2.48, "interface_dipole_eV": null}, "standard_errors": {"electron_barrier_eV": null, "hole_barrier_eV": null, "interface_dipole_eV": null}, "definitions": {"electron_barrier_eV": "The substrate's conduction edge less the Fermi level.", "hole_barrier_eV": "The Fermi level less the substrate's valence edge.", "work_of_separation_J_per_m2": "The energy to part the interface into two relaxed slabs, with the film still strained.", "shortest_distance_across_A": "The shortest distance between an atom of the substrate and one of the film.", "interface_dipole_eV": "How far joining raises the film's levels against the substrate's, from where a common vacuum level puts them.", "standard_errors": "Rough allowances for tied endings, a field in a slab, charge in r²SCAN's bands or a semimetal's gap on the k-mesh. They aren't statistical, and leave out the method's own error."}, "search": ["the learned potential PET-MAD, with D3's dispersion, relaxed 32 placings of 2 pairs of endings, and has a work of separation of 2.22 J/m² for this one", "PbSe ends, before relaxing and in one cell of its face, in PbSe, PbSe at 2.2 Å", "VIr₃ ends, before relaxing and in one cell of its face, in Ir₂, VIr at 1.3 Å, Ir₂ at 2.7 Å"], "other_endings": null, "bonding": "shortest distance across 2.48 Å (Ir–Se, the film's atom first); contacts within 1.17 times their covalent radii and 0.7 Å of both atoms' shortest: Ir–Se 12.5 per nm² at 2.48–2.81 Å, V–Se 2.5 per nm² at 2.59–2.68 Å, Ir–Pb 11.2 per nm² at 2.70–3.33 Å, V–Pb 1.2 per nm² at 3.02 Å", "structure": {"cell_A": [[4.345, 6.145, 0.0], [-8.69, 6.145, 0.0], [0.0, 0.0, 50.4]], "symbols": "Pb Se Pb Se Pb Se Pb Se Pb Se Pb Se Pb Se Pb Se Pb Se Pb Se Pb Se Pb Se Pb Se Pb Se Pb Se Pb Se Pb Se Pb Se Pb Se Pb Se Pb Se Pb Se Pb Se Pb Se Pb Se Pb Se Pb Se Pb Se Pb Se Pb Se Pb Se Pb Se Pb Se V Ir Ir Ir V Ir Ir Ir V Ir Ir Ir V Ir Ir Ir V Ir Ir Ir V Ir Ir Ir V Ir Ir Ir V Ir Ir Ir V Ir Ir Ir V Ir Ir Ir V Ir Ir Ir V Ir Ir Ir V Ir Ir Ir V Ir Ir Ir V Ir Ir Ir V Ir Ir Ir V Ir Ir Ir V Ir Ir Ir V Ir Ir Ir V Ir Ir Ir", "substrate_atoms": 66, "positions_from_the_learned_potential_A": [[-4.34, 6.34, 7.26], [-4.35, 9.13, 7.22], [-2.18, 9.23, 9.16], [-2.17, 6.14, 9.19], [-4.34, 6.17, 11.57], [-4.34, 9.18, 11.57], [-2.17, 9.22, 13.65], [-2.17, 6.14, 13.65], [-4.35, 6.14, 15.83], [-4.35, 9.22, 15.83], [-2.17, 9.22, 18.0], [-2.17, 6.14, 18.0], [-4.35, 6.14, 20.17], [-4.35, 9.22, 20.17], [-2.17, 9.22, 22.34], [-2.17, 6.14, 22.34], [-4.22, 6.14, 24.61], [-4.36, 9.21, 24.69], [-2.19, 9.23, 26.7], [-2.1, 6.12, 26.66], [-3.98, 6.54, 29.41], [-5.07, 9.85, 29.11], [0.0, 0.2, 7.26], [-0.0, 2.99, 7.22], [2.17, 3.08, 9.16], [-6.52, 6.14, 9.19], [0.0, 0.03, 11.57], [0.0, 3.04, 11.57], [2.17, 3.07, 13.65], [-6.52, 6.14, 13.65], [0.0, 0.0, 15.83], [0.0, 3.07, 15.83], [2.17, 3.07, 18.0], [-6.52, 6.14, 18.0], [0.0, 0.0, 20.17], [0.0, 3.07, 20.17], [2.17, 3.07, 22.34], [-6.52, 6.14, 22.34], [-0.01, 0.01, 24.62], [-0.1, 3.07, 24.53], [2.11, 3.18, 26.62], [-6.43, 6.06, 26.58], [-8.1, 6.24, 28.91], [0.08, 3.67, 29.85], [0.0, 6.34, 7.26], [-0.0, 9.13, 7.22], [-2.18, 3.08, 9.16], [2.17, 6.14, 9.19], [0.0, 6.17, 11.57], [0.0, 9.18, 11.57], [-2.17, 3.07, 13.65], [2.17, 6.14, 13.65], [0.0, 6.14, 15.83], [-4.35, 3.07, 15.83], [-2.17, 3.07, 18.0], [2.17, 6.14, 18.0], [0.0, 6.14, 20.17], [-4.35, 3.07, 20.17], [-2.17, 3.07, 22.34], [2.17, 6.14, 22.34], [0.06, 6.16, 24.68], [-4.3, 3.07, 24.78], [-2.11, 3.24, 26.72], [2.21, 6.1, 26.69], [0.91, 7.62, 29.31], [-1.72, 9.7, 29.9], [-1.94, 9.74, 43.08], [-4.11, 11.28, 43.18], [-4.11, 4.37, 42.01], [-6.28, 5.9, 42.01], [-4.11, 11.28, 40.59], [-1.94, 9.75, 40.6], [-6.28, 5.9, 39.24], [-4.11, 4.37, 39.24], [-1.93, 9.75, 37.89], [-4.11, 11.28, 37.89], [-4.11, 4.37, 36.54], [-6.28, 5.91, 36.54], [-4.11, 11.28, 35.14], [-1.94, 9.75, 35.21], [-6.3, 5.9, 33.86], [-4.1, 4.36, 33.88], [-1.93, 9.75, 32.54], [-4.15, 11.31, 32.48], [-4.11, 4.37, 31.23], [-6.29, 5.86, 31.14], [2.41, 6.67, 43.08], [0.24, 8.21, 43.18], [0.23, 1.3, 42.01], [-1.94, 2.83, 42.01], [0.24, 8.21, 40.59], [2.41, 6.67, 40.6], [-1.94, 2.83, 39.24], [0.24, 1.3, 39.24], [2.41, 6.67, 37.89], [0.24, 8.21, 37.89], [0.24, 1.3, 36.54], [-1.93, 2.83, 36.54], [0.24, 8.21, 35.17], [2.41, 6.67, 35.21], [-1.94, 2.84, 33.87], [0.25, 1.29, 33.87], [2.39, 6.68, 32.32], [0.27, 8.18, 32.54], [0.22, 1.39, 31.21], [-1.91, 2.87, 31.19], [-4.11, 6.67, 43.08], [-6.28, 8.21, 43.18], [-1.94, 7.44, 42.01], [-4.11, 8.98, 42.01], [-6.28, 8.21, 40.59], [-4.11, 6.67, 40.6], [-4.11, 8.98, 39.24], [-1.94, 7.44, 39.24], [-4.11, 6.67, 37.89], [-6.28, 8.21, 37.89], [-1.93, 7.44, 36.54], [-4.11, 8.98, 36.54], [-6.28, 8.21, 35.13], [-4.11, 6.68, 35.2], [-4.11, 8.99, 33.85], [-1.92, 7.44, 33.88], [-4.11, 6.67, 32.44], [-6.25, 8.18, 32.5], [-1.94, 7.49, 31.22], [-4.1, 8.96, 31.2], [0.24, 3.6, 43.08], [-1.93, 5.14, 43.18], [2.4, 4.37, 42.01], [0.24, 5.9, 42.01], [-1.93, 5.14, 40.59], [0.24, 3.6, 40.6], [0.24, 5.9, 39.24], [2.41, 4.37, 39.24], [0.24, 3.6, 37.89], [-1.93, 5.14, 37.89], [2.41, 4.37, 36.54], [0.24, 5.91, 36.54], [-1.93, 5.13, 35.15], [0.24, 3.6, 35.21], [0.23, 5.91, 33.88], [2.41, 4.37, 33.84], [0.23, 3.61, 32.56], [-1.96, 5.16, 32.53], [2.37, 4.35, 31.17], [0.22, 5.85, 31.21]], "relaxed_positions_A": [[-4.34, 6.34, 7.26], [-4.35, 9.13, 7.22], [-2.18, 9.23, 9.16], [-2.17, 6.14, 9.19], [-4.34, 6.17, 11.57], [-4.34, 9.18, 11.57], [-2.17, 9.22, 13.65], [-2.17, 6.14, 13.65], [-4.35, 6.14, 15.83], [-4.35, 9.22, 15.83], [-2.17, 9.22, 18.0], [-2.17, 6.14, 18.0], [-4.35, 6.14, 20.17], [-4.35, 9.22, 20.17], [-2.17, 9.22, 22.34], [-2.17, 6.14, 22.34], [-4.21, 6.16, 24.6], [-4.38, 9.2, 24.69], [-2.19, 9.23, 26.67], [-2.11, 6.12, 26.64], [-4.07, 6.61, 29.37], [-5.05, 9.9, 29.09], [0.0, 0.2, 7.26], [-0.0, 2.99, 7.22], [2.17, 3.08, 9.16], [-6.52, 6.14, 9.19], [0.0, 0.03, 11.57], [0.0, 3.04, 11.57], [2.17, 3.07, 13.65], [-6.52, 6.14, 13.65], [0.0, 0.0, 15.83], [0.0, 3.07, 15.83], [2.17, 3.07, 18.0], [-6.52, 6.14, 18.0], [0.0, 0.0, 20.17], [0.0, 3.07, 20.17], [2.17, 3.07, 22.34], [-6.52, 6.14, 22.34], [-0.01, 0.03, 24.6], [-0.08, 3.06, 24.52], [2.09, 3.21, 26.62], [-6.45, 6.05, 26.55], [-8.08, 6.25, 28.87], [0.1, 3.68, 29.88], [0.0, 6.34, 7.26], [-0.0, 9.13, 7.22], [-2.18, 3.08, 9.16], [2.17, 6.14, 9.19], [0.0, 6.17, 11.57], [0.0, 9.18, 11.57], [-2.17, 3.07, 13.65], [2.17, 6.14, 13.65], [0.0, 6.14, 15.83], [-4.35, 3.07, 15.83], [-2.17, 3.07, 18.0], [2.17, 6.14, 18.0], [0.0, 6.14, 20.17], [-4.35, 3.07, 20.17], [-2.17, 3.07, 22.34], [2.17, 6.14, 22.34], [0.06, 6.16, 24.67], [-4.32, 3.06, 24.73], [-2.13, 3.25, 26.69], [2.2, 6.12, 26.7], [0.82, 7.68, 29.29], [-1.69, 9.7, 29.92], [-1.93, 9.74, 43.08], [-4.1, 11.28, 43.18], [-4.1, 4.37, 42.01], [-6.27, 5.9, 42.01], [-4.1, 11.28, 40.59], [-1.93, 9.74, 40.6], [-6.27, 5.9, 39.24], [-4.1, 4.37, 39.24], [-1.92, 9.74, 37.89], [-4.1, 11.28, 37.89], [-4.1, 4.37, 36.54], [-6.27, 5.9, 36.54], [-4.1, 11.27, 35.14], [-1.93, 9.74, 35.22], [-6.28, 5.89, 33.86], [-4.1, 4.36, 33.87], [-1.93, 9.75, 32.49], [-4.15, 11.32, 32.53], [-4.09, 4.39, 31.22], [-6.29, 5.88, 31.15], [2.42, 6.67, 43.08], [0.25, 8.21, 43.18], [0.24, 1.3, 42.01], [-1.93, 2.83, 42.01], [0.25, 8.21, 40.59], [2.42, 6.67, 40.6], [-1.93, 2.83, 39.24], [0.25, 1.3, 39.24], [2.42, 6.67, 37.89], [0.25, 8.21, 37.89], [0.25, 1.3, 36.54], [-1.92, 2.83, 36.54], [0.25, 8.21, 35.15], [2.42, 6.67, 35.23], [-1.93, 2.83, 33.87], [0.26, 1.3, 33.87], [2.41, 6.66, 32.27], [0.29, 8.17, 32.54], [0.23, 1.39, 31.21], [-1.92, 2.86, 31.17], [-4.1, 6.67, 43.08], [-6.27, 8.21, 43.18], [-1.93, 7.44, 42.01], [-4.1, 8.97, 42.01], [-6.27, 8.21, 40.59], [-4.1, 6.67, 40.6], [-4.1, 8.98, 39.24], [-1.93, 7.44, 39.24], [-4.1, 6.67, 37.89], [-6.27, 8.21, 37.89], [-1.92, 7.44, 36.54], [-4.1, 8.98, 36.54], [-6.27, 8.21, 35.12], [-4.1, 6.68, 35.23], [-4.09, 8.99, 33.85], [-1.92, 7.44, 33.87], [-4.09, 6.67, 32.39], [-6.22, 8.17, 32.52], [-1.93, 7.45, 31.21], [-4.09, 8.97, 31.17], [0.25, 3.6, 43.08], [-1.92, 5.13, 43.18], [2.41, 4.37, 42.01], [0.25, 5.9, 42.01], [-1.92, 5.14, 40.59], [0.25, 3.6, 40.6], [0.25, 5.9, 39.24], [2.42, 4.37, 39.24], [0.25, 3.6, 37.89], [-1.92, 5.14, 37.89], [2.42, 4.37, 36.54], [0.25, 5.9, 36.54], [-1.92, 5.13, 35.14], [0.25, 3.6, 35.22], [0.25, 5.91, 33.88], [2.41, 4.37, 33.85], [0.26, 3.61, 32.55], [-1.95, 5.16, 32.55], [2.37, 4.34, 31.16], [0.22, 5.86, 31.19]], "largest_force_eV_per_A": 0.025}, "notes_on_the_results": {"warnings": ["Spin–orbit coupling may close or invert PbSe's gap, so its edges may be out by a few tenths of an eV.", "The joined cell has rearranged, moving an atom of Se in PbSe by 2.0 Å, and another search could end elsewhere.", "The crystals have begun to react or mix, and the values include that. These atoms have lost at least half of their shortest bonds to their own crystal, and are bonded to the other: 1 Pb of PbSe (from Se to Ir).", "The comparison with measurements had no search of the whole zone, and took every spin–orbit shift from r²SCAN, so it doesn't test how the edges of PbSe are found here."], "why_null": "Values of electron_barrier_eV, hole_barrier_eV, interface_dipole_eV and other_endings that aren't known to be sound are left out."}, "run_times": ["structure search with the learned potential PET-MAD and D3 (146 atoms): 313 s on 16 vCPUs (AMD EPYC).", "r²SCAN+rVV10 potentials and edges of a bulk crystal in our DFT code (2 atoms): 4 s on 16 vCPUs (AMD EPYC).", "HSE06 band edges of a bulk crystal in our DFT code (2 atoms): 6 s on 16 vCPUs (AMD EPYC).", "r²SCAN+rVV10 relaxation of a slab in our DFT code, 5 runs (66 to 146 atoms): 32 to 574 s each on 16 vCPUs (AMD EPYC, Intel Xeon).", "r²SCAN+rVV10 single point of a slab in our DFT code, 2 runs (146 atoms): 317 to 408 s each on 60 vCPUs (AMD EPYC).", "r²SCAN+rVV10 single point of a slab in our DFT code, 3 runs (66 to 80 atoms): 52 to 163 s each on 16 vCPUs (AMD EPYC).", "HSE06 band edges of PbSe, at listed points and over the zone, in our DFT code (2 atoms): 9 s on 16 vCPUs (Intel Xeon).", "HSE06 band edges of PbSe over the zone, without and with spin–orbit coupling, each started from r²SCAN, in our DFT code (2 atoms): 41 s on 16 vCPUs (Intel Xeon)."]}